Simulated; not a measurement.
{"series": "Ordered monolayers: R = 11-hydroxyundecyl; bare Ta(110); 4.35 molecules per nm²", "what_changes": "the head", "about": "These values are gathered from the members' own records, and the series may have further members that aren't given here. A pair of members is compared in the methods that have both. The methods disagree on it if two put it in opposite orders, each by more than any stated margin, and it's otherwise too close to tell if one is within that margin. Signs are counted likewise. A percentage is null where the mean size is within the margin. Agreement between methods doesn't show that they're right.", "quantities": [{"quantity": "the energy of the equation, per molecule, in eV", "methods_and_checks": ["Plane-wave PAW DFT in VASP 6.6.1, at 0 K with no vibrations. rev-vdW-DF2 relaxed the structures, and r²SCAN+rVV10, optB88-vdW and BEEF-vdW are single points on those. These calculations missed our marks against measured monolayers, as their changes of work function are off by 69 to 87%, mostly too negative, and their energies are unchecked. A second, harder search of 55 random layers found a packing over 0.1 eV lower for 3 of them, by up to 0.3 eV (16%). It moved their changes of work function, which depend strongly on the packing, by about 0.14 eV (12%) on average, and by up to 1.6 eV."], "members": [{"member": "R–COOH → RCOO* + ½ H₂", "note": "A carboxylate has bent over, and binds through its carbon too, with two single C–O bonds. Its dipole is unlike the upright form's.", "rev-vdW-DF2": -4.24, "r²SCAN+rVV10": -4.64, "optB88-vdW": -4.63, "BEEF-vdW": -3.61}, {"member": "R–PO(OH)₂ → RPO₃H* + ½ H₂", "rev-vdW-DF2": -3.98, "r²SCAN+rVV10": -4.2, "optB88-vdW": -4.52, "BEEF-vdW": -3.53}, {"member": "R–SH → RS* + ½ H₂", "rev-vdW-DF2": -3.66, "r²SCAN+rVV10": -3.94, "optB88-vdW": -3.94, "BEEF-vdW": -3.29}], "agreement": {"margin": 0.1, "all methods": {"on_each_member's_sign": {"agree": 3, "disagree": 0}, "on_each_pair's_order": {"agree": 2, "disagree": 0, "too_close_to_tell": 1}}, "r²SCAN+rVV10 against rev-vdW-DF2": {"on_each_member's_sign": {"agree": 3, "disagree": 0}, "on_each_pair's_order": {"agree": 3, "disagree": 0}, "mean_difference": -0.3, "mean_absolute_difference_as_percent_of_the_mean_size": 7.6, "mean_absolute_difference_in_changes_between_members_as_percent_of_their_mean_size": 31.0}, "optB88-vdW against rev-vdW-DF2": {"on_each_member's_sign": {"agree": 3, "disagree": 0}, "on_each_pair's_order": {"agree": 3, "disagree": 0}, "mean_difference": -0.403, "mean_absolute_difference_as_percent_of_the_mean_size": 10.2, "mean_absolute_difference_in_changes_between_members_as_percent_of_their_mean_size": 44.8}, "BEEF-vdW against rev-vdW-DF2": {"on_each_member's_sign": {"agree": 3, "disagree": 0}, "on_each_pair's_order": {"agree": 2, "disagree": 0, "too_close_to_tell": 1}, "mean_difference": 0.483, "mean_absolute_difference_as_percent_of_the_mean_size": 12.2, "mean_absolute_difference_in_changes_between_members_as_percent_of_their_mean_size": 44.8}}}, {"quantity": "the change of work function, in eV", "methods_and_checks": ["Plane-wave PAW DFT in VASP 6.6.1, at 0 K with no vibrations. rev-vdW-DF2 relaxed the structures, and r²SCAN+rVV10, optB88-vdW and BEEF-vdW are single points on those. These calculations missed our marks against measured monolayers, as their changes of work function are off by 69 to 87%, mostly too negative, and their energies are unchecked. A second, harder search of 55 random layers found a packing over 0.1 eV lower for 3 of them, by up to 0.3 eV (16%). It moved their changes of work function, which depend strongly on the packing, by about 0.14 eV (12%) on average, and by up to 1.6 eV."], "members": [{"member": "R–COOH → RCOO* + ½ H₂", "note": "A carboxylate has bent over, and binds through its carbon too, with two single C–O bonds. Its dipole is unlike the upright form's.", "rev-vdW-DF2": -1.19, "r²SCAN+rVV10": -1.37, "optB88-vdW": -1.12, "BEEF-vdW": -1.09}, {"member": "R–PO(OH)₂ → RPO₃H* + ½ H₂", "rev-vdW-DF2": -2.5, "r²SCAN+rVV10": -2.71, "optB88-vdW": -2.46, "BEEF-vdW": -2.41}, {"member": "R–SH → RS* + ½ H₂", "rev-vdW-DF2": -3.23, "r²SCAN+rVV10": -3.41, "optB88-vdW": -3.19, "BEEF-vdW": -3.11}], "agreement": {"margin": 0.3, "all methods": {"on_each_member's_sign": {"agree": 3, "disagree": 0}, "on_each_pair's_order": {"agree": 3, "disagree": 0}}, "r²SCAN+rVV10 against rev-vdW-DF2": {"on_each_member's_sign": {"agree": 3, "disagree": 0}, "on_each_pair's_order": {"agree": 3, "disagree": 0}, "mean_difference": -0.19, "mean_absolute_difference_as_percent_of_the_mean_size": 8.2, "mean_absolute_difference_in_changes_between_members_as_percent_of_their_mean_size": 1.5}, "optB88-vdW against rev-vdW-DF2": {"on_each_member's_sign": {"agree": 3, "disagree": 0}, "on_each_pair's_order": {"agree": 3, "disagree": 0}, "mean_difference": 0.05, "mean_absolute_difference_as_percent_of_the_mean_size": 2.2, "mean_absolute_difference_in_changes_between_members_as_percent_of_their_mean_size": 1.5}, "BEEF-vdW against rev-vdW-DF2": {"on_each_member's_sign": {"agree": 3, "disagree": 0}, "on_each_pair's_order": {"agree": 3, "disagree": 0}, "mean_difference": 0.103, "mean_absolute_difference_as_percent_of_the_mean_size": 4.5, "mean_absolute_difference_in_changes_between_members_as_percent_of_their_mean_size": 1.5}}}]}